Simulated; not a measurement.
{"series": "Wet etching by OH⁻, with 6 further water molecules: Si(OH)₃ bound to N", "what_changes": "the group that leaves", "about": "These values are gathered from the members' own records, and the series may have further members that aren't given here. A pair of members is compared in the methods that have both. The methods disagree on it if two put it in opposite orders, each by more than any stated margin, and it's otherwise too close to tell if one is within that margin. Signs are counted likewise. A percentage is null where the mean size is within the margin. Agreement between methods doesn't show that they're right.", "quantities": [{"quantity": "the free-energy barrier at 25 °C, in kJ/mol, as the largest rise from the separate reactants, their complex or an intermediate", "methods_and_checks": ["Each cluster is a free molecule, whose name gives the bond that breaks after a dash, or as atoms 1 and 2 of its SMILES, and one step's rate isn't a film's etch rate. The functionals' values are def2-TZVPD single points by PySCF 2.15.1, in SMD water unless another continuum is named, on B3LYP-D4's structures, which a learned potential proposed, and with B3LYP-D4's vibrations. Any CCSD(T) is Psi4 1.11's DLPNO, with MP2's correction to the basis limit and ωB97M-V's solvation. The separate reactants are the cluster alone, and the etchant with its waters, each at 1 mol/L but for water, which is pure. Every method's barrier is along the path whose top is the lowest found by ωB97M-V, though it may start from a minimum beside that path, and every method's highest free energy is on that same path, which needn't be the lowest by the other methods. These calculations missed their check against measurements. ωB97M-V's barriers are 13 kJ/mol (17%) off on average for molecules in water, and order 49 of 53 clearly different pairs rightly, but its differences are about as far off as the measured ones are large. Against films' etch rates it's 27 kJ/mol (30%) off for Si, Ge and their compounds, and 44 (54%) too low for metals' oxides. It orders only 24 of 35 clear pairs of films rightly, and wrongly makes nitride faster than silica in dilute HF, and Ge slower than Si in H₂O₂.", "Water's own path also runs in such a bath, so a barrier above water's doesn't mean that this etchant slows the step."], "members": [{"member": "Si(OH)₃–NH₂", "note": "Associative.", "ωB97M-V": 49.5, "PBE0-D3(BJ)": 53.2, "r²SCAN-D4": 46.0, "LC-ωPBE-D3(BJ)": 46.6, "ωB97M-V in C-PCM": 56.5}, {"member": "Si(OH)₃–NHSiH₃", "note": "Associative.", "ωB97M-V": 63.6, "PBE0-D3(BJ)": 65.3, "r²SCAN-D4": 62.1, "LC-ωPBE-D3(BJ)": 62.5, "ωB97M-V in C-PCM": 63.5}], "agreement": {"margin": 4.0, "all methods": {"on_each_member's_sign": {"agree": 2, "disagree": 0}, "on_each_pair's_order": {"agree": 1, "disagree": 0}}, "PBE0-D3(BJ) against ωB97M-V": {"on_each_member's_sign": {"agree": 2, "disagree": 0}, "on_each_pair's_order": {"agree": 1, "disagree": 0}, "mean_difference": 2.7, "mean_absolute_difference_as_percent_of_the_mean_size": 4.8, "mean_absolute_difference_in_changes_between_members_as_percent_of_their_mean_size": 14.2}, "r²SCAN-D4 against ωB97M-V": {"on_each_member's_sign": {"agree": 2, "disagree": 0}, "on_each_pair's_order": {"agree": 1, "disagree": 0}, "mean_difference": -2.5, "mean_absolute_difference_as_percent_of_the_mean_size": 4.4, "mean_absolute_difference_in_changes_between_members_as_percent_of_their_mean_size": 14.2}, "LC-ωPBE-D3(BJ) against ωB97M-V": {"on_each_member's_sign": {"agree": 2, "disagree": 0}, "on_each_pair's_order": {"agree": 1, "disagree": 0}, "mean_difference": -2.0, "mean_absolute_difference_as_percent_of_the_mean_size": 3.5, "mean_absolute_difference_in_changes_between_members_as_percent_of_their_mean_size": 12.8}, "ωB97M-V in C-PCM against ωB97M-V": {"on_each_member's_sign": {"agree": 2, "disagree": 0}, "on_each_pair's_order": {"agree": 1, "disagree": 0}, "mean_difference": 3.45, "mean_absolute_difference_as_percent_of_the_mean_size": 6.3, "mean_absolute_difference_in_changes_between_members_as_percent_of_their_mean_size": 50.4}}}, {"quantity": "the path's highest free energy above the separate reactants at 25 °C, in kJ/mol", "methods_and_checks": ["Each cluster is a free molecule, whose name gives the bond that breaks after a dash, or as atoms 1 and 2 of its SMILES, and one step's rate isn't a film's etch rate. The functionals' values are def2-TZVPD single points by PySCF 2.15.1, in SMD water unless another continuum is named, on B3LYP-D4's structures, which a learned potential proposed, and with B3LYP-D4's vibrations. Any CCSD(T) is Psi4 1.11's DLPNO, with MP2's correction to the basis limit and ωB97M-V's solvation. The separate reactants are the cluster alone, and the etchant with its waters, each at 1 mol/L but for water, which is pure. Every method's barrier is along the path whose top is the lowest found by ωB97M-V, though it may start from a minimum beside that path, and every method's highest free energy is on that same path, which needn't be the lowest by the other methods. These calculations missed their check against measurements. ωB97M-V's barriers are 13 kJ/mol (17%) off on average for molecules in water, and order 49 of 53 clearly different pairs rightly, but its differences are about as far off as the measured ones are large. Against films' etch rates it's 27 kJ/mol (30%) off for Si, Ge and their compounds, and 44 (54%) too low for metals' oxides. It orders only 24 of 35 clear pairs of films rightly, and wrongly makes nitride faster than silica in dilute HF, and Ge slower than Si in H₂O₂.", "Water's own path also runs in such a bath, so a barrier above water's doesn't mean that this etchant slows the step."], "members": [{"member": "Si(OH)₃–NH₂", "ωB97M-V": 40.5, "PBE0-D3(BJ)": 37.3, "r²SCAN-D4": 27.2, "LC-ωPBE-D3(BJ)": 42.8, "ωB97M-V in C-PCM": 43.1}, {"member": "Si(OH)₃–NHSiH₃", "ωB97M-V": 49.2, "PBE0-D3(BJ)": 46.8, "r²SCAN-D4": 40.8, "LC-ωPBE-D3(BJ)": 53.8, "ωB97M-V in C-PCM": 43.7}], "agreement": {"margin": 4.0, "all methods": {"on_each_member's_sign": {"agree": 2, "disagree": 0}, "on_each_pair's_order": {"agree": 0, "disagree": 0, "too_close_to_tell": 1}}, "PBE0-D3(BJ) against ωB97M-V": {"on_each_member's_sign": {"agree": 2, "disagree": 0}, "on_each_pair's_order": {"agree": 1, "disagree": 0}, "mean_difference": -2.8, "mean_absolute_difference_as_percent_of_the_mean_size": 6.2, "mean_absolute_difference_in_changes_between_members_as_percent_of_their_mean_size": 9.2}, "r²SCAN-D4 against ωB97M-V": {"on_each_member's_sign": {"agree": 2, "disagree": 0}, "on_each_pair's_order": {"agree": 1, "disagree": 0}, "mean_difference": -10.9, "mean_absolute_difference_as_percent_of_the_mean_size": 24.2, "mean_absolute_difference_in_changes_between_members_as_percent_of_their_mean_size": 56.3}, "LC-ωPBE-D3(BJ) against ωB97M-V": {"on_each_member's_sign": {"agree": 2, "disagree": 0}, "on_each_pair's_order": {"agree": 1, "disagree": 0}, "mean_difference": 3.45, "mean_absolute_difference_as_percent_of_the_mean_size": 7.7, "mean_absolute_difference_in_changes_between_members_as_percent_of_their_mean_size": 26.4}, "ωB97M-V in C-PCM against ωB97M-V": {"on_each_member's_sign": {"agree": 2, "disagree": 0}, "on_each_pair's_order": {"agree": 0, "disagree": 0, "too_close_to_tell": 1}, "mean_difference": -1.45, "mean_absolute_difference_as_percent_of_the_mean_size": 9.0, "mean_absolute_difference_in_changes_between_members_as_percent_of_their_mean_size": 93.1}}}]}